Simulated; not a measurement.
{"formula": "Ba2LaGaS5", "space_group": "Cmc2_1", "property": "Bader charges", "method": {"name": "r²SCAN+rVV10, with Bader's analysis of the density", "program": "our DFT code", "known_error": "In our tests on over 100 crystals, our DFT code's and VASP's mean charges of an element differed by 0.01 e in the median, and by about 0.3 e at most, in perchlorates, where our DFT code's match a calculation with all the electrons."}, "notes": ["Sites are numbered by element in the order of the structure's list, and are given only where an element's atoms differ by 0.05 e or more.", "A Bader charge is not an oxidation state: in a salt it's usually smaller, and in an alloy it also counts how the atoms share the space.", "Our own script averages the atoms' charges, and gives any maximum of the density on a bond between two like atoms of a non-metal or metalloid to those atoms.", "The remaining notes are on the crystal's structure and ground state.", "The gap in r²SCAN+rVV10 is typically 20 to 30% too narrow, by our tests."], "caution": "The crystal's structure or ground state is in some doubt; see the notes after the results.", "structure": {"cell": {"a": 4.136, "b": 18.152, "c": 13.063}, "sites": [["Ba", "4a", 0, 0.1162, 0], ["Ba", "4a", 0, 0.1275, 0.3474], ["La", "4a", 0, 0.1974, 0.6518], ["Ga", "4a", 0, 0.4483, 0.2679], ["S", "4a", 0, 0.0306, 0.6757], ["S", "4a", 0, 0.297, 0.0056], ["S", "4a", 0, 0.3243, 0.31], ["S", "4a", 0, 0.3486, 0.672], ["S", "4a", 0, 0.494, 0.9172]], "relaxed_in": "r²SCAN+rVV10", "starting_structure": "a guess, made by putting other elements into a known structure and scaling its cell"}, "values": {"mean_charges_e": {"Ba": 1.49, "La": 1.9, "Ga": 1.24, "S": -1.22}, "charges_of_unlike_sites_e": {"S1": -1.06, "S2": -1.33, "S3": -1.22, "S4": -1.35, "S5": -1.15}, "mean_basin_volumes_Å3": {"Ba": 26.2, "La": 21.1, "Ga": 13.1, "S": 31.7}}, "ground_state": {"method": "r²SCAN+rVV10", "program": "our DFT code", "energy_above_hull_meV_per_atom": 44, "magnetic_order": "none"}, "notes_on_the_results": {"notes": ["The remaining notes are on the crystal's structure and ground state.", "The crystal's relaxation moved far from the starting structure.", "The crystal lies 44 meV per atom above another structure of this formula, one from our own calculations in space group Ima2."]}, "run_times": {"this_property": ["Our DFT code, r²SCAN+rVV10 single point with Bader charges (18 atoms, 80 k-points): 24 s on 16 vCPUs (Intel Xeon)."]}}